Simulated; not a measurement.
{"formula": "NbRu2P12", "space_group": "C2/c", "property": "Bader charges", "method": {"name": "r²SCAN, with Bader's analysis of the density", "program": "our DFT code", "known_error": "In our tests on over 100 crystals, our DFT code's and VASP's mean charges of an element differed by 0.01 e in the median, and by about 0.3 e at most, in perchlorates, where our DFT code's match a calculation with all the electrons."}, "notes": ["Sites are numbered by element in the order of the structure's list, and are given only where an element's atoms differ by 0.05 e or more.", "A Bader charge is not an oxidation state: in a salt it's usually smaller, and in an alloy it also counts how the atoms share the space.", "Our own script averages the atoms' charges, and gives any maximum of the density on a bond between two like atoms of a non-metal or metalloid to those atoms.", "Electrons between the atoms, as in an electride, count as an atom's unless the density has a maximum there."], "values": {"mean_charges_e": {"Nb": 1.37, "Ru": 0.18, "P": -0.15}, "charges_of_unlike_sites_e": {"P1": -0.2, "P2": -0.18, "P3": -0.19, "P4": -0.17, "P5": -0.08, "P6": -0.04}, "mean_basin_volumes_Å3": {"Nb": 13.7, "Ru": 14.7, "P": 15.9}}, "structure": {"cell": {"a": 16.417, "b": 5.853, "c": 10.824, "beta": 115.88}, "sites": [["Nb", "4e", 0, 0.1948, 0.25], ["Ru", "8f", 0.1792, 0.3101, 0.0467], ["P", "8f", 0.0275, 0.4571, 0.9236], ["P", "8f", 0.0619, 0.1459, 0.6651], ["P", "8f", 0.1138, 0.0637, 0.5033], ["P", "8f", 0.152, 0.3209, 0.2455], ["P", "8f", 0.1753, 0.3281, 0.8289], ["P", "8f", 0.2275, 0.3108, 0.5755]], "relaxed_in": "r²SCAN", "starting_structure": "a guess, made by putting other elements into another crystal's structure, and relaxing or resizing it with learned potentials"}, "ground_state": {"method": "r²SCAN", "program": "our DFT code", "energy_above_hull_meV_per_atom": 23, "magnetic_order": "none"}, "run_times": {"this_property": ["Our DFT code, r²SCAN single point with Bader charges (30 atoms, 200 k-points): 39 s on 16 vCPUs (AMD EPYC)."]}}